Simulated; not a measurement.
{"film": "amorphous Ga–Zn oxide (Ga:Zn = 2:1)", "defect": "an oxygen vacancy", "series": "Oxygen vacancies in amorphous Ga–Zn oxide (Ga:Zn = 2:1), from site to site", "method": "Plane-wave PAW DFT in our DFT code, at the one k-point (¼, ¼, ¼) and at the film's own fixed lattice. r²SCAN found the structures, with the middle of a smooth cutoff at 330 eV in the searches and then at 540 eV. HSE06, DD-PBE0 and HISS are single points at those structures, at 510 eV. DD-PBE0 has 1/ε∞ = 0.313 of exact exchange, by the film's calculated ε∞, and HISS is a double range-separated hybrid. An even number of electrons was relaxed without spin, and then tested for a lower magnetic state in r²SCAN, but in the hybrids only at saddles with a narrow gap. \"HSE06, relaxed\" is no single point, but has each structure converged again in HSE06. At each charge DFT relaxed starting structures about the site, and for a full shell that stayed there a learned potential proposed more. The lowest form at the site was taken, which needn't be the lowest in the cell. Where hops were searched, it then settled, step by step, into any lower minimum that it reaches with its electrons kept, either over less than 0.2 eV or, if that minimum is no hop away, by a way no higher than its lowest hop. Values are for the settled form unless they say otherwise. A vacancy lies at that O site of the perfect film which is left over when all O are matched to those by the least movement, so it can move while trapped electrons stay on some of the same metals. An ionised one often settles at another site, and its main level then includes that move. Annealing, which wasn't done, would let an ionised one find lower sites and the glass close up further about it, and so raise its levels. A hop moves an O or H by over 1.5 Å to another site, or changes what an H is bonded to. It keeps any trapped electrons at every minimum and saddle on its way, and in r²SCAN has a barrier back of at least 0.15 eV. Its barrier is r²SCAN's highest saddle over the start, with no zero-point energy or correction for images. Where it has several, those within 0.1 eV of that one were tested too, and some lower ones, as where its prefactor is large. Its rate adds the waiting time over any of them that lengthens the wait by a quarter or more in some method. An untested one may still be the slowest. A rate is along that one way, and counts no time in any minimum but the start. A hop's end may fall further. A single hop may be undone, so these aren't the activation energies of diffusion. Climbing-image nudged elastic bands (NEBs) ran towards the likeliest neighbouring minima. A saddle was sought at each hump, and any that converged was relaxed down both sides, until saddles, or NEBs with no hump, joined the two ends, or a few rounds had run. The lowest hops found are given, with each sort of end in turn. Rates are from harmonic transition-state theory with quantum modes and no thermal expansion, times Skodje and Truhlar's tunnelling factor for a parabolic barrier. A prefactor is one saddle's rate divided by exp(−barrier/kT), so it includes the zero-point energy, which the barrier leaves out. Every method's rate has r²SCAN's prefactor, in which any other mode within 15 cm⁻¹ of zero counts as 15. The modes are the whole cell's, at the lower cutoff. Structures and charges are r²SCAN's. In, Ga and Zn count as bonded to O within 2.65, 2.35 and 2.5 Å, and to H within 2.45, 2.2 and 2.25. A bond to O is broken or made if it passes that by 0.15 Å on both sides. Coordinates are in Å from the O, the vacant site, the H or the middle of two H.", "film's_making": "The film is modelled by 8 cubic, periodic and stoichiometric cells of 168 atoms, with no surface and no hydrogen of their own. A learned potential cooled each from a melt, at 10 K/ps from 1,900 to 700 K, at no pressure. r²SCAN relaxed the cells to zero pressure, though a cube keeps a shear stress of about 1 GPa, and aged them: it put a vacancy (neutral, and +2) or a proton at each O, or a hydride beside each metal atom, relaxed, undid that and relaxed again, and kept any form that was over 0.04 eV lower with no O–O or metal–metal bond. A wider search can still find lower ones. A sputtered or ALD film isn't made so, and its structure may differ.", "known_errors": "At 34 sites r²SCAN's search was repeated with twice the effort and another seed. Of their 50 lowest barriers, 37 stayed within 0.05 eV. The rest moved by a median of 24%, and three several-fold, mostly as the defect began in another form. At the full cutoff and with opposite finite differences, 12 hops' r²SCAN prefactors moved by 0.08 of a decade (root mean square; 20%), but the harmonic approximation itself wasn't tested. Converged again in cells eight times as large, in r²SCAN at the lower cutoff, 61 barriers moved by 0.10 eV (root mean square; 12% of their mean), and most where the defect rearranges the film widely. Nine more had saddles whose filled level lay over r²SCAN's conduction edge or within 0.3 eV of it, and at least four of those ionised. Even with their electrons kept at the defect, the nine fell by 25% on average (17% in HSE06 at those structures), and two by over 75%. At the same structures, 31 r²SCAN barriers differed in VASP by 0.05 eV (root mean square; 6%). Against the RPA at the same structures, 36 barriers of defects with H were on average 12% lower in r²SCAN, and 7 to 8% in HSE06 and DD-PBE0, while HISS's scattered by 12%. For 24 of bare vacancies, the root mean square difference was 5% in HSE06 and DD-PBE0, 10% in r²SCAN and 14% in HISS. ", "lab_check": "We found no measured barrier or rate that is known to be this defect's, so these values are unchecked. Models of films' anneals and transistors' drift that were built on like calculations have missed their tests against measurements.", "cell": {"atoms": "Ga48 Zn24 O96", "side_Å": 12.94, "film's_density_g/cm³": 5.08}, "site": "cell 8, site 138 (Ga2Zn2), an O that was chosen at random, apart from its cell's others, but its defect then led to a lower form of the cell, in which it needn't be a typical one", "charges": [{"charge": "+2", "start": {"vacant_O_site_in_the_perfect_film": {"its_metals_(and_how_many_O_each_has)": "Ga at 1.94 Å (5 O), Zn at 1.97 Å (4 O), Zn at 1.98 Å (4 O), Ga at 2.13 Å (5 O)", "Bader_charge_e": -1.3, "electron's_potential_energy_over_the_mean_at_O_eV": -0.34}}, "search": "13 relaxations at neighbouring places, 37 NEBs and 35 saddles, after pooling with another search in this cell", "hops": [{"hop": "the vacancy moves", "saddles_on_the_way": 2, "film's_change": {"furthest_move": "O by 2.10 Å", "move_over_0.5_Å": "3 O, 2 Zn and 1 Ga", "bonds_broken": "3 Ga–O and 2 Zn–O", "bonds_made": "2 Ga–O and 3 Zn–O"}, "saddle": {"its_unstable_mode_moves_most": "O", "moving_O's_metals": "Ga at 1.86 Å (4 O), Ga at 1.98 Å (4 O), Ga at 2.18 Å (4 O), Zn at 2.36 Å (5 O)", "atoms_within_3.5_Å_of_the_moving_O_xyz": "O 0.00 0.00 0.00; Ga -1.01 0.28 -1.54; Ga -0.93 -0.52 1.67; Ga 1.93 -0.32 -0.95; Zn 0.79 2.06 0.84; O 2.27 1.20 -0.01; O 0.47 0.84 -2.54; O -1.43 -2.14 1.01; O -1.50 -1.51 -1.92; O 0.43 -0.14 2.88; Ga -0.89 -2.74 -0.62; O -2.49 0.56 1.83; O -2.51 1.24 -1.48; O 3.02 -1.52 -0.03", "imaginary_wavenumber_cm⁻¹": 84}, "end": {"metals_about_the_emptied_site": "Ga3"}, "end_over_the_start_eV": {"r²SCAN": 0.44, "HSE06": 0.5, "DD-PBE0": 0.52, "HISS": 0.57, "HSE06, relaxed": 0.5}, "barrier_eV": {"r²SCAN": 0.89, "HSE06": 0.96, "DD-PBE0": 1.01, "HISS": 1.09, "HSE06, relaxed": 0.96}, "barrier's_range_across_methods": {"eV": 0.2, "percent_of_their_mean": 20}, "zero-point_change_eV": -0.07, "rates": {"100 °C": {"prefactor_THz": 880.0, "log10_of_the_rate_per_second": {"r²SCAN": 2.9, "HSE06": 2.0, "DD-PBE0": 1.3, "HISS": 0.2, "HSE06, relaxed": 2.0}, "range_in_decades": 2.7}, "250 °C": {"prefactor_THz": 700.0, "log10_of_the_rate_per_second": {"r²SCAN": 6.2, "HSE06": 5.6, "DD-PBE0": 5.1, "HISS": 4.3, "HSE06, relaxed": 5.6}, "range_in_decades": 1.9}, "400 °C": {"prefactor_THz": 640.0, "log10_of_the_rate_per_second": {"r²SCAN": 8.1, "HSE06": 7.6, "DD-PBE0": 7.2, "HISS": 6.6, "HSE06, relaxed": 7.6}, "range_in_decades": 1.5}}}, {"hop": "the vacancy moves", "saddles_on_the_way": 2, "film's_change": {"furthest_move": "O by 1.62 Å", "move_over_0.5_Å": "4 O, 4 Zn and 1 Ga", "bonds_broken": "2 Ga–O and 3 Zn–O", "bonds_made": "1 Ga–O and 3 Zn–O"}, "saddle": {"its_unstable_mode_moves_most": "O", "moving_O's_metals": "Ga at 1.80 Å (4 O), Ga at 1.82 Å (4 O), Zn at 2.50 Å (4 O)", "atoms_within_3.5_Å_of_the_moving_O_xyz": "O 0.00 0.00 0.00; Ga 0.76 1.33 0.94; Ga -1.68 -0.68 -0.20; Zn -0.54 1.34 -2.04; O -1.88 0.05 -1.85; O 1.92 0.15 1.85; Ga 1.14 -1.51 2.13; O -0.52 2.52 1.39; O -1.55 -2.46 -0.60; O 2.24 2.10 0.08; O -2.99 -0.45 1.08; O 1.24 1.56 -2.56; Ga 2.76 1.10 -1.52; O 0.09 -3.02 1.66", "imaginary_wavenumber_cm⁻¹": 132}, "end": {"metals_about_the_emptied_site": "Ga3"}, "end_over_the_start_eV": {"r²SCAN": 0.67, "HSE06": 0.75, "DD-PBE0": 0.8, "HISS": 0.88, "HSE06, relaxed": 0.75}, "barrier_eV": {"r²SCAN": 0.95, "HSE06": 0.97, "DD-PBE0": 0.99, "HISS": 1.03, "HSE06, relaxed": 0.97}, "barrier's_range_across_methods": {"eV": 0.07, "percent_of_their_mean": 7}, "zero-point_change_eV": -0.01, "rates": {"100 °C": {"prefactor_THz": 23.0, "log10_of_the_rate_per_second": {"r²SCAN": 0.5, "HSE06": 0.2, "DD-PBE0": -0.1, "HISS": -0.5, "HSE06, relaxed": 0.2}, "range_in_decades": 1.0}, "250 °C": {"prefactor_THz": 24.0, "log10_of_the_rate_per_second": {"r²SCAN": 4.2, "HSE06": 4.0, "DD-PBE0": 3.8, "HISS": 3.5, "HSE06, relaxed": 4.0}, "range_in_decades": 0.7}, "400 °C": {"prefactor_THz": 24.0, "log10_of_the_rate_per_second": {"r²SCAN": 6.2, "HSE06": 6.1, "DD-PBE0": 5.9, "HISS": 5.7, "HSE06, relaxed": 6.1}, "range_in_decades": 0.6}}}, {"hop": "the vacancy moves", "saddles_on_the_way": 2, "film's_change": {"furthest_move": "Zn by 2.12 Å", "move_over_0.5_Å": "1 Zn and 2 O", "bonds_broken": "3 Zn–O", "bonds_made": "2 Ga–O and 2 Zn–O"}, "saddle": {"its_unstable_mode_moves_most": "O", "moving_O's_metals": "Ga at 1.81 Å (4 O), Zn at 1.90 Å (4 O)", "atoms_within_3.5_Å_of_the_moving_O_xyz": "O 0.00 0.00 0.00; Ga 0.94 -1.48 0.47; Zn -1.04 0.97 -1.26; Zn 2.37 1.21 -0.39; O 2.47 -0.78 1.31; O 1.66 1.92 1.41; Zn -2.75 -0.98 0.12; O -0.13 -2.36 1.88; O 0.57 -2.93 -0.58; Zn 0.14 1.69 2.60; O -0.39 0.58 -3.04; O -1.37 2.77 -0.66; Ga -1.18 -1.11 2.80; Ga 1.00 -0.55 -3.19; O 2.18 -1.57 -2.14; O -3.14 0.12 -1.44; O -2.76 -0.58 2.04", "imaginary_wavenumber_cm⁻¹": 168}, "end": {"metals_about_the_emptied_site": "Ga2Zn2"}, "end_over_the_start_eV": {"r²SCAN": 0.48, "HSE06": 0.53, "DD-PBE0": 0.6, "HISS": 0.7, "HSE06, relaxed": 0.53}, "barrier_eV": {"r²SCAN": 0.99, "HSE06": 1.02, "DD-PBE0": 1.07, "HISS": 1.14, "HSE06, relaxed": 1.03}, "barrier's_range_across_methods": {"eV": 0.15, "percent_of_their_mean": 15}, "zero-point_change_eV": -0.04, "rates": {"100 °C": {"prefactor_THz": 62.0, "log10_of_the_rate_per_second": {"r²SCAN": 0.4, "HSE06": 0.0, "DD-PBE0": -0.7, "HISS": -1.6, "HSE06, relaxed": -0.1}, "range_in_decades": 2.1}, "250 °C": {"prefactor_THz": 56.0, "log10_of_the_rate_per_second": {"r²SCAN": 4.2, "HSE06": 3.9, "DD-PBE0": 3.4, "HISS": 2.7, "HSE06, relaxed": 3.9}, "range_in_decades": 1.5}, "400 °C": {"prefactor_THz": 54.0, "log10_of_the_rate_per_second": {"r²SCAN": 6.3, "HSE06": 6.1, "DD-PBE0": 5.7, "HISS": 5.2, "HSE06, relaxed": 6.1}, "range_in_decades": 1.2}}}, {"hop": "the vacancy moves", "saddles_on_the_way": 3, "at_the_highest": "a rearrangement on the way", "film's_change": {"furthest_move": "O by 3.04 Å", "move_over_0.5_Å": "6 O, 1 Zn and 2 Ga", "bonds_broken": "3 Ga–O and 2 Zn–O", "bonds_made": "6 Ga–O and 2 Zn–O"}, "saddle": {"its_unstable_mode_moves_most": "O", "moving_O's_metals": "Ga at 1.77 Å (4 O), Ga at 1.81 Å (4 O)", "atoms_within_3.5_Å_of_the_moving_O_xyz": "O 0.00 0.00 0.00; Ga 0.99 -1.42 -0.37; Ga 0.35 1.77 0.20; O -0.36 1.67 1.90; Ga -0.57 0.00 2.70; O -0.12 -2.38 -1.53; O -2.27 -0.08 -1.84; O -0.55 2.59 -1.31; O 1.32 -2.44 1.20; O 2.79 -1.09 -0.69; Ga -1.27 1.38 -2.55; O 1.83 2.71 -0.33; O -1.21 -1.96 2.44; Ga -1.68 -1.75 -2.32; O -3.14 -0.07 1.25; Ga -3.40 0.59 -0.44", "imaginary_wavenumber_cm⁻¹": 97}, "end": {"metals_about_the_emptied_site": "Ga2Zn"}, "end_over_the_start_eV": {"r²SCAN": 1.52, "HSE06": 1.66, "DD-PBE0": 1.75, "HISS": 1.95, "HSE06, relaxed": 1.64}, "barrier_eV": {"r²SCAN": 1.75, "HSE06": 1.89, "DD-PBE0": 1.97, "HISS": 2.15, "HSE06, relaxed": 1.88}, "barrier's_range_across_methods": {"eV": 0.4, "percent_of_their_mean": 21}, "zero-point_change_eV": -0.07, "other_saddles_that_slow_it": [{"over_r²SCAN's_highest_eV": {"r²SCAN": -0.05, "HSE06": -0.07, "DD-PBE0": -0.05, "HISS": -0.03}, "imaginary_wavenumber_cm⁻¹": 96, "zero-point_change_eV": -0.07, "prefactor_THz": {"100 °C": 44.0, "250 °C": 32.0, "400 °C": 28.0}}], "rates": {"100 °C": {"prefactor_THz": 180.0, "log10_of_the_rate_per_second": {"r²SCAN": -9.7, "HSE06": -11.4, "DD-PBE0": -12.6, "HISS": -15.1, "HSE06, relaxed": -11.4}, "range_in_decades": 5.5}, "250 °C": {"prefactor_THz": 140.0, "log10_of_the_rate_per_second": {"r²SCAN": -3.1, "HSE06": -4.3, "DD-PBE0": -5.2, "HISS": -7.0, "HSE06, relaxed": -4.3}, "range_in_decades": 3.9}, "400 °C": {"prefactor_THz": 130.0, "log10_of_the_rate_per_second": {"r²SCAN": 0.5, "HSE06": -0.4, "DD-PBE0": -1.1, "HISS": -2.5, "HSE06, relaxed": -0.4}, "range_in_decades": 3.1}}, "notes": ["Its rates count the other saddle given too, while the barrier and the prefactor beside them are those of r²SCAN's highest alone. A height over it is from single points at both saddles, as the search left them, with spin tested only at a narrow gap. Relaxed HSE06 takes HSE06's."]}]}, {"charge": "0", "start": {"vacant_O_site_in_the_perfect_film": {"its_metals_(and_how_many_O_each_has)": "Ga at 1.94 Å (5 O), Zn at 1.97 Å (4 O), Zn at 1.98 Å (4 O), Ga at 2.13 Å (5 O)", "Bader_charge_e": -1.3, "electron's_potential_energy_over_the_mean_at_O_eV": -0.34}, "trapped_electrons": {"of_the_highest_filled_level": "Zn with 2 O has 19% (and gains 0.60 e), Zn with 3 O has 15% (and gains 0.36 e), Ga with 4 O has 10% (and gains 0.34 e)", "closest_of_those_metals": "Zn–Zn at 2.42 Å, against 2.96 in the perfect film"}}, "search": "14 relaxations at neighbouring places, 15 NEBs and 19 saddles", "ionising": "It can give electrons to the conduction band. In r²SCAN the lowest such way found has its top 0.80 eV over the start. That is only an upper bound, and has no rate, since the band lies well over its true edge at this k-point. That way is lower than any hop that was found at this charge, so in r²SCAN it would probably ionise first.", "hops": [{"hop": "the vacancy moves", "saddles_on_the_way": 3, "at_the_highest": "a rearrangement on the way", "film's_change": {"furthest_move": "O by 2.35 Å", "move_over_0.5_Å": "5 O, 4 Zn and 1 Ga", "bonds_broken": "3 Ga–O and 2 Zn–O", "bonds_made": "2 Ga–O and 4 Zn–O"}, "saddle": {"its_unstable_mode_moves_most": "O", "moving_O's_metals": "Ga at 1.80 Å (4 O), Zn at 1.90 Å (3 O), Zn at 2.42 Å (3 O)", "atoms_within_3.5_Å_of_the_moving_O_xyz": "O 0.00 0.00 0.00; Ga 0.77 -1.38 -0.86; Zn -0.87 0.14 1.68; Zn 1.83 -0.04 1.58; Zn -1.64 0.13 -1.92; O -0.65 -1.75 -1.97; O 0.05 2.86 -0.47; O 2.20 -0.72 -1.89; O -1.58 1.89 1.96; O 1.95 2.04 1.56; O -1.07 -1.25 2.99; O -2.14 2.00 -1.76; Ga 1.86 2.89 -0.07; O 1.85 -2.90 -0.53; Ga 0.69 -2.06 2.75", "imaginary_wavenumber_cm⁻¹": 147}, "end": {"trapped_electrons": {"of_the_highest_filled_level": "Ga with 4 O has 22% (and gains 0.68 e), Zn with 3 O has 15% (and gains 0.38 e)", "closest_of_those_metals": "Ga–Zn at 2.70 Å, against 3.38 in the perfect film"}, "metals_about_the_emptied_site": "Ga3"}, "end_over_the_start_eV": {"r²SCAN": 0.69, "HSE06": 0.76, "DD-PBE0": 0.86, "HISS": 1.07, "HSE06, relaxed": 0.76}, "barrier_eV": {"r²SCAN": 0.97, "HSE06": 1.06, "DD-PBE0": 1.19, "HISS": 1.42, "HSE06, relaxed": 1.05}, "barrier's_range_across_methods": {"eV": 0.45, "percent_of_their_mean": 40}, "zero-point_change_eV": -0.1, "rates": {"100 °C": {"prefactor_THz": 130.0, "log10_of_the_rate_per_second": {"r²SCAN": 1.0, "HSE06": -0.2, "DD-PBE0": -2.0, "HISS": -5.1, "HSE06, relaxed": 0.0}, "range_in_decades": 6.1}, "250 °C": {"prefactor_THz": 85.0, "log10_of_the_rate_per_second": {"r²SCAN": 4.6, "HSE06": 3.7, "DD-PBE0": 2.4, "HISS": 0.2, "HSE06, relaxed": 3.8}, "range_in_decades": 4.4}, "400 °C": {"prefactor_THz": 70.0, "log10_of_the_rate_per_second": {"r²SCAN": 6.6, "HSE06": 5.9, "DD-PBE0": 4.9, "HISS": 3.2, "HSE06, relaxed": 6.0}, "range_in_decades": 3.4}}}]}], "note_on_the_runs": "A run of rough relaxations has up to four, with the time of all and the steps of the longest.", "run_times": ["rough r²SCAN relaxations of a search, in our DFT code, 8 runs (167 atoms): 190 to 1,852 s each on 4 vCPUs (AMD EPYC, Intel Xeon).", "rough r²SCAN bands, with their saddles and descents, in our DFT code, 23 runs (167 atoms): 323 to 6,574 s each on 4 vCPUs (AMD EPYC, Intel Xeon).", "rough r²SCAN bands, with their saddles and descents, in our DFT code, 26 runs (167 atoms): 160 to 1,690 s each on 8 vCPUs (AMD EPYC, Intel Xeon).", "a rough r²SCAN saddle and its descents, in our DFT code (167 atoms): 491 s on 4 vCPUs (AMD EPYC 9755).", "r²SCAN saddle search and single point, in our DFT code, 4 runs (167 atoms): 357 to 512 s each on 8 vCPUs (AMD EPYC 9755).", "single points in HSE06, DD-PBE0, HISS, with the search for lower states, in our DFT code, 9 runs (167 atoms): 37 to 61 s each on one H100.", "HSE06 saddle search and single point, in our DFT code, 4 runs (167 atoms): 25 to 32 s each on one H100.", "r²SCAN relaxation and single point, in our DFT code, 6 runs (167 atoms): 200 to 437 s each on 8 vCPUs (AMD EPYC, AMD EPYC 9755).", "HSE06 relaxation and single point, in our DFT code, 5 runs (167 atoms): 20 to 30 s each on one H100.", "the whole cell's rough r²SCAN force constants, by finite differences, in our DFT code, 4 runs (167 atoms): 153 to 183 s each on one H100.", "the whole cell's rough r²SCAN force constants, by finite differences, in our DFT code, 4 runs (167 atoms): 3,739 to 7,384 s each on 16 vCPUs (AMD EPYC 9755, Intel Xeon).", "rough r²SCAN bands, with their saddles and descents, in our DFT code, 3 runs (167 atoms): 51 to 74 s each on one H100.", "r²SCAN saddle search and single point, in our DFT code (167 atoms): 13 s on one H100.", "single points in HSE06, DD-PBE0, HISS, with the search for lower states, in our DFT code (167 atoms): 2,022 s on 16 vCPUs (AMD EPYC 9755).", "HSE06 saddle search and single point, in our DFT code (167 atoms): 2,104 s on 16 vCPUs (AMD EPYC 9755).", "single points in r²SCAN, HSE06, DD-PBE0, HISS, with the search for lower states, in our DFT code, 2 runs (167 atoms): 41 to 43 s each on one H100."]}